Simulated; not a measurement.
{"property": "local vibrational modes of a defect", "host": "zinc-blende GaAs", "formula": "GaAs", "defect": "an interstitial O", "symbol": "O_i", "charge": "-2", "space_group_of_the_host": "F-43m", "series": ["Local modes of an interstitial atom in zinc-blende GaAs", "Local modes of O_i in zinc-blende GaAs, by charge", "Local modes of O_i(-2) across hosts"], "method": "Every value is calculated by DFT, and not measured, in the plane-wave PAW program VASP 6.6.1, and is in the meta-GGA r²SCAN unless it's under another method's name. The cell has 64 sites, on the lattice of r²SCAN in our DFT code, with a shifted 2×2×2 k-mesh, a cutoff of 500 eV and the PAW files As_GW, Ga_d_GW and O_GW_new. Its charge has a uniform background, and its forces no correction for that. Each run began with a rough one in PBEsol, from neutral atoms, whose mismatch in charge can set off a BRMIX warning there. The form and spin that it starts from were the lowest at this charge in HSE06, in a search of many sites, shapes and spins in our DFT code, in which this charge is stable for some Fermi levels. That leaves out states whose carrier spreads into the host's bands. Such a search misses a lower form in about 4% of cases. r²SCAN relaxed that start, and moved the light atom (O#1) by ±0.02 Å along three axes. The other force constants began as the perfect supercell's in r²SCAN, with guessed springs for new bonds. Those that a local mode needs were then calculated, by further moves along it, until at least 95% of it lay along calculated moves. That analysis is by our own code. To compare methods, r²SCAN, the screened hybrid HSE06 and the GGAs PBEsol and RPBE were each set to relax the defect in a cell of 64 sites with one k-point, and to move it there along the highest of those modes, up to three (only the highest of a degenerate set), allowing for a small change in their shape. All keep that one lattice. Each method's own would change its values. There is no dispersion term, spin–orbit coupling, temperature or zero-point expansion of the lattice.", "lab_check": "For modes of heavier atoms, r²SCAN passed a check against 45 measured lines in semiconductors, with none in an oxide. It found no mode for one. Its harmonic values of the rest were 2.0% off on average and 9% at worst, and its changes between defects in one host were 8% off, with the right sign in 269 of the 270 that were over 3%. HSE06 was about 2% off, and PBEsol and RPBE 3 to 4% too low. Over both H and heavier atoms, 45 isotope shifts were 4.6% off. Most of the measured lines were read in abstracts, reviews and tables, and no mode in a gap of the host's bands was among them.", "known_error": "No larger cell was tried in this host. In silicon, a cell of this size with this k-mesh mostly gave wavenumbers up to 3% lower than one of 216 sites, and another structure for H beside Pt or Ag. Harder PAW files at 950 eV changed 115 defects' modes by 0.5% on average and 7% at most. Moving every atom changed three defects' by at most 0.2%. A mode near a band's edge can count as local in one cell and not in another, and one can be missed if it's weakly localised, above all in a gap, or if it lies mostly on a displaced neighbour. Under 1,000 cm⁻¹ HSE06's values, which come from its forces, are now and then rough. ", "definitions": "A local mode here lies outside the perfect crystal's phonon bands (over 1% above their top, or in a gap and 2.5% clear of them), and has at least 30% of its kinetic energy on the light atoms and their neighbours. The defect's other atoms may have modes of their own, which are given apart, and only where they were calculated and lie over 2% above the bands. The point group is that of the atoms within about 3 Å of the defect, to 0.05 Å. Modes that it makes degenerate are given as one, at their mean, since the cell's shape and its k-points can split them, and can lower the point group too. Wavenumbers are harmonic unless they're called anharmonic, and are for each element's commonest isotope. Whether a mode shows in infrared absorption or Raman scattering isn't calculated. A light atom's force constants and own wavenumbers are with every other atom held, along its three principal axes, and aren't lines of a spectrum. Its quartiles are those of the wavenumbers among which its kinetic energy along that axis is shared once all atoms move. Inside the host's bands these are rough, since they rest mostly on the perfect crystal's force constants, and are no sharp lines. A small v is a vacancy.", "notes": ["In the search this charge was stable over less than 0.15 eV of Fermi levels in HSE06 and not stable in r²SCAN, so it may not occur in equilibrium."], "structure_in_r²SCAN": {"shape": "One O lies between the sites, with 4 Ga at 2.07 Å.", "point_group": "Td", "atoms_Å": {"O#1": "0.000 0.000 0.000", "Ga#2": "-1.192 1.192 -1.193", "Ga#3": "-1.195 -1.195 1.194", "Ga#4": "1.195 -1.193 -1.196", "Ga#5": "1.194 1.196 1.194"}, "largest_force_left_eV/Å": 0.009}, "electrons_in_r²SCAN": {"net_spin_μB": 0, "least_gap_within_one_spin_at_the_k_point_eV": 1.66, "energies_of_other_net_spins_above_it_unrelaxed_with_64_sites_and_one_k_point_eV": {"2 μB": 1.61}}, "top_of_the_host's_phonon_bands_in_r²SCAN": "285 cm⁻¹, from the force constants of a perfect cell of 216 sites. Those lack the long-range field of the longest longitudinal optical waves, which may lie higher, or in a gap. Without that field a gap among the optical bands can also close, and a mode in it then isn't listed.", "local_modes": [{"r²SCAN_wavenumber_cm⁻¹": 394, "degeneracy": 3, "split_in_this_cell_into_cm⁻¹": [395, 393, 393], "lies": "38% above the host's phonon bands", "shares_of_its_kinetic_energy": {"O#1": 0.89}, "isotopes_in_r²SCAN": [{"change": "¹⁸O in place of ¹⁶O at O#1", "wavenumber_cm⁻¹": 374, "shift_cm⁻¹": -19.9}], "by_method_with_64_sites_and_one_k_point_cm⁻¹": {"r²SCAN": 402, "HSE06": 406, "PBEsol": 387, "RPBE": 381}, "methods'_range_as_%_of_their_mean": 6.2}], "light_atoms_in_r²SCAN": [{"atom": "O#1", "neighbours_Å": {"Ga#2": 2.065, "Ga#3": 2.069, "Ga#4": 2.069, "Ga#5": 2.07}, "principal_axes": [{"axis": "-0.44 0.60 -0.66", "force_constant_eV/Å²": 8.45, "own_wavenumber_cm⁻¹": 379, "quartiles_cm⁻¹": [390, 390, 390]}, {"axis": "0.87 0.13 -0.47", "force_constant_eV/Å²": 8.4, "own_wavenumber_cm⁻¹": 378, "quartiles_cm⁻¹": [390, 390, 390]}, {"axis": "0.20 0.79 0.58", "force_constant_eV/Å²": 8.38, "own_wavenumber_cm⁻¹": 377, "quartiles_cm⁻¹": [390, 390, 390]}]}], "bonds_by_method_with_64_sites_and_one_k_point_Å": {"mean from O#1 to Ga#2, Ga#3, Ga#4 and Ga#5": {"r²SCAN": 2.069, "HSE06": 2.064, "PBEsol": 2.074, "RPBE": 2.094}}, "host_crystal": {"primitive_cell_Å": ["2.8340 -2.8341 0.0000", "-2.8340 0.0000 -2.8340", "2.8340 2.8341 0.0000"], "supercell_matrices": {"64 sites": [[2, 4, 2], [2, 0, 2], [2, 0, -2]]}}, "run_times": ["r²SCAN relaxation, force constants and local modes, in VASP, in the small cell, on a 2×2×2 k-mesh (65 atoms): 3,318 s on 32 vCPUs (AMD EPYC).", "r²SCAN relaxation and displacements, in VASP, in the small cell (65 atoms): 1,054 s on 16 vCPUs (Intel Xeon).", "HSE06 relaxation and displacements, in VASP, in the small cell (65 atoms): 1,248 s on 32 vCPUs (AMD EPYC).", "PBEsol relaxation and displacements, in VASP, in the small cell (65 atoms): 718 s on 16 vCPUs (AMD EPYC).", "RPBE relaxation and displacements, in VASP, in the small cell (65 atoms): 455 s on 16 vCPUs (Intel Xeon).", "r²SCAN single point at another spin, in VASP, in the small cell (65 atoms): 199 s on 32 vCPUs (AMD EPYC)."]}